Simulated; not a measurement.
{"material": "I4/mmm Ba₄Sb₂O(001) on I-42m Zr₃GeO₈(001)", "family": "junctions of semiconductors and insulators", "design": {"substrate": "Zr3GeO8", "film": "Ba4Sb2O", "fit": 1}, "method": "One abrupt interface between two stoichiometric slabs in vacuum, at 0 K, with the film strained to the substrate. Indices are on the axes of each space group's standard setting. Each crystal was relaxed beforehand in r²SCAN+rVV10 in VASP. The learned potential PET-MAD ranked its faces and endings, and with D3 chose the arrangement, and but for magnetic metals and some other magnets set the film's thinning and inner displacements and each slab's far face, which DFT holds as they are. r²SCAN+rVV10 in our DFT code (PAW, 480 eV, dipole correction) relaxed up to 6 Å on each side of the interface, and the same atoms of each slab alone, for up to three pairs of endings. The values are those of the pair with the highest work of separation less the cost of its two cuts, which is the potential's less what the bare slabs gain in DFT. Band edges are those of the unstrained bulk crystals in HSE06, plus any spin–orbit shift from r²SCAN in VASP, lined up by the atoms' potentials in each slab's middle, and followed to the interface along any field there.", "check_against_measurements": {"summary": "The valence offsets were compared with published measurements on 103 pairs, whatever face was measured, and the conduction offsets on 40, many of them derived from measured gaps. They were 0.91 and 0.93 eV off (root mean square). Half of the valence offsets were within 0.38 eV, but 19 missed by over 1 eV, and the worst by 3.9 eV. Sorted afterwards, those with a face that is said to be made neutral by a partly filled plane, or with a warning of a field, did no better than predicting no change, and those with a gap of over 6 eV were about 1.2 eV off. The work and the dipole are unchecked. About a fifth of the library was added after this comparison: most of its magnets, ordered alloys and semimetals, every crystal of over 24 atoms, and those with Pr, Nd or a noble gas.", "properties": {"valence offset": {"bar": "missed, with a mean error in a change of 0.92 eV, against a bar of 0.35 and 1.76 for predicting no change", "least_change_taken_as_resolved": "0.95 eV"}, "conduction offset": {"bar": "missed, with a mean error in a change of 0.70 eV, against a bar of 0.35 and 1.42 for predicting no change", "least_change_taken_as_resolved": "0.95 eV"}}}, "known_limit": "Our DFT code often warns that a k-mesh, which is shifted off Γ, lacks the crystal's symmetry. For 107 bulk crystals with that warning, the HSE06 gaps were within 0.1 eV of VASP's. Its effect on the slabs is untested.", "warnings": ["Nothing tests how far the two crystals would react in time, or whether this interface could be grown. Other faces, endings or oxygen contents can give very different values."], "substrate": {"formula": "Zr3GeO8", "space_group": "I-42m", "lattice_lengths_A": [5.009, 5.009, 10.454], "face": "(001)", "cells_in_the_ending": 1, "outer_planes_before_relaxing": "O₂, ZrGe at 0.9 Å, O₂ at 1.9 Å, O₂ at 2.6 Å", "on_the_relaxed_bare_face": "each element's outermost atom lies at a depth of 0.0 Å for O, 0.7 Å for Ge and 0.9 Å for Zr", "hse06_gap_eV": 5.72, "r2scan_rvv10_gap_without_spin_orbit_coupling_eV": 4.58, "spin_orbit_coupling_included": true, "bare_ionisation_energy_eV": 8.66, "bare_electron_affinity_eV": 2.94}, "film": {"formula": "Ba4Sb2O", "space_group": "I4/mmm", "lattice_lengths_A": [5.251, 5.251, 18.231], "face": "(001)", "cells_in_the_ending": 1, "outer_planes_before_relaxing": "Ba, Sb at 0.6 Å", "on_the_relaxed_bare_face": "each element's outermost atom lies at a depth of 0.0 Å for Ba, 0.6 Å for Sb and 2.6 Å for O", "note": "The lattice lengths are the unstrained crystal's, and the bare levels the strained film's.", "hse06_gap_eV": 0.96, "r2scan_rvv10_gap_without_spin_orbit_coupling_eV": 0.91, "spin_orbit_coupling_included": true, "bare_ionisation_energy_eV": 3.1, "bare_electron_affinity_eV": 2.15}, "fit": "1 cell of Ba₄Sb₂O(001) on 1 of Zr₃GeO₈(001), with [100] along [100], in 25.1 Å² and 69 atoms; the film is strained by −4.6% and −4.6% in the plane and +3.2% along its normal", "values": {"valence_offset_eV": 4.88, "conduction_offset_eV": 0.12, "work_of_separation_J_per_m2": 0.69, "shortest_distance_across_A": 2.72, "interface_dipole_eV": -0.67, "alignment": "between types I and II, as the two conduction edges are nearly level"}, "standard_errors": {}, "definitions": {"valence_offset_eV": "The film's valence edge less the substrate's.", "conduction_offset_eV": "The film's conduction edge less the substrate's.", "work_of_separation_J_per_m2": "The energy to part the interface into two relaxed slabs, with the film still strained.", "shortest_distance_across_A": "The shortest distance between an atom of the substrate and one of the film.", "interface_dipole_eV": "How far joining raises the film's levels against the substrate's, from where a common vacuum level puts them."}, "search": ["the learned potential PET-MAD, with D3's dispersion, relaxed 32 placings of 2 pairs of endings, and has a work of separation of 0.86 J/m² for this one", "Zr₃GeO₈ ends, before relaxing and in one cell of its face, in O₂, ZrGe at 0.9 Å, O₂ at 1.9 Å, O₂ at 2.6 Å", "Ba₄Sb₂O ends, before relaxing and in one cell of its face, in Ba, Sb at 0.6 Å"], "other_endings": ["in the same DFT with Zr₃GeO₈ ending in O₂, Zr₂ at 1.0 Å, O₂ at 1.9 Å, O₂ at 2.6 Å, which ranks 0.09 J/m² behind: valence offset +5.70 eV, conduction offset +0.94 eV, dipole −0.01 eV and work of separation 0.61 J/m², with a bare ionisation energy of 8.82 eV for Zr₃GeO₈ and Ba–O nearest across (its joined cell's furthest atom, of O, moved 0.51 Å; less sure, for a field in a slab and charge in r²SCAN's own bands)"], "bonding": "shortest distance across 2.72 Å (Ba–O, the film's atom first); contacts within 1.17 times their covalent radii and 0.7 Å of both atoms' shortest: Ba–O 8.0 per nm² at 2.72 Å, Ba–Ge 4.0 per nm² at 3.20 Å, Sb–Zr 4.0 per nm² at 3.62 Å", "structure": {"cell_A": [[5.009, 0.0, 0.0], [0.0, 5.009, 0.0], [0.0, 0.0, 61.44]], "symbols": "O O Zr Zr O O O O Zr Ge O O O O Zr Zr O O O O Zr Ge O O O O Zr Zr O O O O Zr Ge O O O O Zr Zr O O O O Zr Ge O O Ba Sb Ba Ba O Sb Ba Ba Sb Ba Ba O Sb Ba Ba Sb Ba Ba O Sb Ba", "substrate_atoms": 48, "positions_from_the_learned_potential_A": [[1.16, 1.18, 6.73], [3.84, 3.85, 6.73], [5.0, 2.51, 7.69], [2.5, 0.01, 7.69], [3.5, 1.51, 8.58], [1.5, 3.51, 8.58], [1.07, 1.08, 9.4], [3.94, 3.93, 9.4], [2.5, 2.51, 10.29], [5.01, 0.0, 10.31], [1.08, 3.93, 11.23], [3.93, 1.08, 11.23], [3.49, 3.49, 11.97], [1.52, 1.52, 11.97], [2.5, 0.0, 12.92], [0.0, 2.5, 12.92], [0.99, 4.02, 13.87], [4.02, 0.99, 13.87], [3.57, 3.57, 14.6], [1.44, 1.44, 14.6], [0.0, 0.0, 15.53], [2.5, 2.5, 15.53], [3.57, 1.44, 16.47], [1.44, 3.57, 16.47], [0.99, 0.99, 17.2], [4.02, 4.02, 17.2], [0.0, 2.5, 18.15], [2.5, 0.0, 18.15], [3.49, 1.52, 19.1], [1.52, 3.49, 19.1], [1.07, 1.07, 19.82], [3.94, 3.94, 19.82], [2.5, 2.5, 20.76], [0.0, 0.0, 20.76], [1.06, 3.95, 21.73], [3.95, 1.06, 21.73], [3.48, 3.48, 22.47], [1.53, 1.53, 22.47], [2.5, 0.0, 23.36], [0.0, 2.51, 23.36], [1.0, 4.02, 24.35], [4.0, 1.01, 24.35], [3.62, 3.64, 25.18], [1.38, 1.39, 25.18], [5.0, 0.01, 25.99], [2.5, 2.51, 25.99], [3.58, 1.44, 26.91], [1.42, 3.59, 26.91], [2.4, 2.41, 54.71], [4.9, 4.91, 54.08], [2.39, 4.91, 51.58], [4.9, 2.41, 51.58], [2.4, 2.41, 52.06], [4.9, 4.91, 48.84], [2.39, 2.41, 48.2], [4.9, 4.91, 45.29], [2.4, 2.41, 44.65], [4.9, 2.41, 42.04], [2.4, 4.91, 42.04], [4.9, 4.91, 42.05], [2.4, 2.41, 39.43], [4.9, 4.91, 38.79], [2.4, 2.41, 35.89], [4.9, 4.91, 35.24], [2.39, 4.91, 32.68], [4.9, 2.41, 32.66], [2.4, 2.41, 33.16], [4.89, 4.9, 30.04], [2.39, 2.4, 29.25]], "relaxed_positions_A": [[1.16, 1.18, 6.73], [3.84, 3.85, 6.73], [5.0, 2.51, 7.69], [2.5, 0.01, 7.69], [3.5, 1.51, 8.58], [1.5, 3.51, 8.58], [1.07, 1.08, 9.4], [3.94, 3.93, 9.4], [2.5, 2.51, 10.29], [5.01, 0.0, 10.31], [1.08, 3.93, 11.23], [3.93, 1.08, 11.23], [3.49, 3.49, 11.97], [1.52, 1.52, 11.97], [2.5, 0.0, 12.92], [0.0, 2.5, 12.92], [0.99, 4.02, 13.87], [4.02, 0.99, 13.87], [3.57, 3.57, 14.6], [1.44, 1.44, 14.6], [0.0, 0.0, 15.53], [2.5, 2.5, 15.53], [3.57, 1.44, 16.47], [1.44, 3.57, 16.47], [0.99, 0.99, 17.2], [4.02, 4.02, 17.2], [0.0, 2.5, 18.15], [2.5, 0.0, 18.15], [3.49, 1.52, 19.1], [1.52, 3.49, 19.1], [1.07, 1.07, 19.82], [3.94, 3.94, 19.82], [2.5, 2.5, 20.76], [0.0, 0.0, 20.76], [1.07, 3.94, 21.69], [3.94, 1.07, 21.69], [3.48, 3.48, 22.45], [1.52, 1.52, 22.45], [2.49, -0.01, 23.38], [-0.01, 2.49, 23.38], [1.0, 3.99, 24.32], [3.98, 1.0, 24.32], [3.62, 3.62, 25.13], [1.36, 1.37, 25.13], [4.99, -0.01, 26.05], [2.49, 2.49, 25.93], [3.55, 1.43, 26.86], [1.42, 3.56, 26.86], [2.45, 2.46, 54.38], [4.95, 4.96, 53.75], [2.45, 4.96, 51.25], [4.95, 2.46, 51.25], [2.45, 2.46, 51.74], [4.95, 4.96, 48.51], [2.45, 2.46, 47.87], [4.95, 4.96, 44.97], [2.45, 2.46, 44.32], [4.95, 2.46, 41.71], [2.45, 4.96, 41.72], [4.95, 4.96, 41.72], [2.45, 2.46, 39.11], [4.95, 4.96, 38.46], [2.45, 2.46, 35.56], [4.95, 4.96, 34.91], [2.45, 4.96, 32.39], [4.95, 2.46, 32.39], [2.45, 2.46, 32.78], [4.96, 4.97, 29.66], [2.46, 2.46, 29.13]], "largest_force_eV_per_A": 0.035}, "notes_on_the_results": {"warnings": ["In the slab of Ba₄Sb₂O, the elements' potentials have shifted from the bulk's by amounts that differ by 0.28 eV, and their mean places its edges."]}, "run_times": ["structure search with the learned potential PET-MAD and D3 (69 atoms): 157 s on 16 vCPUs (AMD EPYC).", "r²SCAN+rVV10 potentials and edges of a bulk crystal in our DFT code, 2 runs (7 to 12 atoms): 7 to 9 s each on 16 vCPUs (AMD EPYC, Intel Xeon).", "HSE06 band edges of a bulk crystal in our DFT code, 2 runs (7 to 12 atoms): 7 to 13 s each on 16 vCPUs (AMD EPYC).", "r²SCAN+rVV10 relaxation of a slab in our DFT code, 5 runs (21 to 69 atoms): 33 to 752 s each on 16 vCPUs (AMD EPYC, Intel Xeon).", "r²SCAN+rVV10 single point of a slab in our DFT code, 5 runs (21 to 69 atoms): 15 to 84 s each on 16 vCPUs (AMD EPYC, Intel Xeon)."]}